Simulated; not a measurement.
{"material": "P4mm BaTiO₃(100) on Im-3 IrP₃(100)", "family": "junctions of semiconductors and insulators", "design": {"substrate": "IrP3", "film": "BaTiO3", "fit": 1}, "method": "One abrupt interface between two stoichiometric slabs in vacuum, at 0 K, with the film strained to the substrate. Indices are on the axes of each space group's standard setting. Each crystal was relaxed beforehand in r²SCAN+rVV10 in VASP. The learned potential PET-MAD ranked its faces and endings, and with D3 chose the arrangement, and but for magnetic metals and some other magnets set the film's thinning and inner displacements and each slab's far face, which DFT holds as they are. r²SCAN+rVV10 in our DFT code (PAW, 480 eV, dipole correction) relaxed up to 6 Å on each side of the interface, and the same atoms of each slab alone, for up to three pairs of endings. The values are those of the pair with the highest work of separation less the cost of its two cuts, which is the potential's less what the bare slabs gain in DFT. Band edges are those of the unstrained bulk crystals in HSE06, plus any spin–orbit shift from r²SCAN in VASP, lined up by the atoms' potentials in each slab's middle, and followed to the interface along any field there.", "check_against_measurements": {"summary": "The valence offsets were compared with published measurements on 103 pairs, whatever face was measured, and the conduction offsets on 40, many of them derived from measured gaps. They were 0.91 and 0.93 eV off (root mean square). Half of the valence offsets were within 0.38 eV, but 19 missed by over 1 eV, and the worst by 3.9 eV. Sorted afterwards, those with a face that is said to be made neutral by a partly filled plane, or with a warning of a field, did no better than predicting no change, and those with a gap of over 6 eV were about 1.2 eV off. The work and the dipole are unchecked. About a fifth of the library was added after this comparison: most of its magnets, ordered alloys and semimetals, every crystal of over 24 atoms, and those with Pr, Nd or a noble gas.", "properties": {"valence offset": {"bar": "missed, with a mean error in a change of 0.92 eV, against a bar of 0.35 and 1.76 for predicting no change", "least_change_taken_as_resolved": "0.95 eV"}, "conduction offset": {"bar": "missed, with a mean error in a change of 0.70 eV, against a bar of 0.35 and 1.42 for predicting no change", "least_change_taken_as_resolved": "0.95 eV"}}}, "warnings": ["Nothing tests how far the two crystals would react in time, or whether this interface could be grown. Other faces, endings or oxygen contents can give very different values."], "caution": "Some of these results are doubtful; see the notes after them.", "substrate": {"formula": "IrP3", "space_group": "Im-3", "lattice_lengths_A": [8.019, 8.019, 8.019], "face": "(100)", "cells_in_the_ending": 1, "outer_planes_before_relaxing": "P₂, P₄ at 1.1 Å, Ir₄ at 2.0 Å, P₄ at 2.9 Å (the cut goes through a plane of P₄, and leaves it partly filled, with P₂)", "on_the_relaxed_bare_face": "each element's outermost atom lies at a depth of 0.0 Å for P and 1.4 Å for Ir", "hse06_gap_eV": 0.7, "r2scan_rvv10_gap_without_spin_orbit_coupling_eV": 0.28, "spin_orbit_coupling_included": true, "bare_ionisation_energy_eV": 4.96, "bare_electron_affinity_eV": 4.26}, "film": {"formula": "BaTiO3", "space_group": "P4mm", "lattice_lengths_A": [3.976, 3.976, 4.038], "face": "(100)", "cells_in_the_ending": 1, "outer_planes_before_relaxing": "BaO, TiO₂ at 2.0 Å", "on_the_relaxed_bare_face": "each element's outermost atom lies at a depth of 0.0 Å for O, 0.0 Å for Ba and 1.9 Å for Ti", "note": "The lattice lengths are the unstrained crystal's, and the bare levels the strained film's.", "hse06_gap_eV": 3.28, "r2scan_rvv10_gap_without_spin_orbit_coupling_eV": 2.21, "spin_orbit_coupling_included": true, "bare_ionisation_energy_eV": 3.86, "bare_electron_affinity_eV": 0.57}, "fit": "4 cells of BaTiO₃(100) on 1 of IrP₃(100), with [010] along [001], in 64.3 Å² and 196 atoms; the film is strained by +0.8% and −0.7% in the plane and +0.5% along its normal", "values": {"valence_offset_eV": -2.51, "conduction_offset_eV": 0.08, "work_of_separation_J_per_m2": 1.19, "shortest_distance_across_A": 1.59, "interface_dipole_eV": -3.61, "alignment": "between types I and II, as the two conduction edges are nearly level"}, "standard_errors": {"work_of_separation_J_per_m2": 0.08, "valence_offset_eV": 0.34, "conduction_offset_eV": 0.34, "interface_dipole_eV": 1.43, "shortest_distance_across_A": 0.01}, "definitions": {"valence_offset_eV": "The film's valence edge less the substrate's.", "conduction_offset_eV": "The film's conduction edge less the substrate's.", "work_of_separation_J_per_m2": "The energy to part the interface into two relaxed slabs, with the film still strained.", "shortest_distance_across_A": "The shortest distance between an atom of the substrate and one of the film.", "interface_dipole_eV": "How far joining raises the film's levels against the substrate's, from where a common vacuum level puts them.", "standard_errors": "Rough allowances for tied endings, a field in a slab, charge in r²SCAN's bands or a semimetal's gap on the k-mesh. They aren't statistical, and leave out the method's own error."}, "search": ["the learned potential PET-MAD, with D3's dispersion, relaxed 32 placings of 2 pairs of endings, and has a work of separation of 1.16 J/m² for this one", "IrP₃ ends, before relaxing and in one cell of its face, in P₂, P₄ at 1.1 Å, Ir₄ at 2.0 Å, P₄ at 2.9 Å (the cut goes through a plane of P₄, and leaves it partly filled, with P₂)", "BaTiO₃ ends, before relaxing and in one cell of its face, in BaO, TiO₂ at 2.0 Å"], "other_endings": ["in the same DFT with BaTiO₃ ending in TiO₂, BaO at 2.0 Å, which ranks 0.16 J/m² behind: valence offset −3.19 eV, conduction offset −0.60 eV, dipole −0.75 eV and work of separation 1.03 J/m², with a bare ionisation energy of 7.40 eV for BaTiO₃ and O–P nearest across (its joined cell's furthest atom, of P, moved 1.27 Å; less sure, for a field in a slab, charge in r²SCAN's own bands, states deep in a bare slab's gap, a rearranged joined cell and a rearranged bare slab)", "another pair of endings ties with the first, in this ranking or in the potential's alone, so its values could have come first"], "bonding": "shortest distance across 1.59 Å (O–P, the film's atom first); contacts within 1.17 times their covalent radii and 0.7 Å of both atoms' shortest: O–P 1.6 per nm² at 1.59 Å, Ba–P 6.2 per nm² at 3.21–3.40 Å, Ba–Ir 3.1 per nm² at 4.01–4.03 Å", "structure": {"cell_A": [[8.019, 0.0, 0.0], [0.0, 8.019, 0.0], [0.0, 0.0, 57.6]], "symbols": "P P P P P P Ir Ir Ir Ir P P P P P P P P P P P P Ir Ir Ir Ir P P P P P P P P P P P P Ir Ir Ir Ir P P P P P P P P P P P P Ir Ir Ir Ir P P P P P P P P P P P P Ir Ir Ir Ir P P P P P P P P P P P P Ir Ir Ir Ir P P P P P P Ti O O Ba O Ti O O Ba O Ti O O Ba O Ti O O Ba O Ti O O Ba O Ti O O Ba O Ti O O Ba O Ti O O Ba O Ti O O Ba O Ti O O Ba O Ti O O Ba O Ti O O Ba O Ti O O Ba O Ti O O Ba O Ti O O Ba O Ti O O Ba O Ti O O Ba O Ti O O Ba O Ti O O Ba O Ti O O Ba O", "substrate_atoms": 96, "positions_from_the_learned_potential_A": [[8.01, 2.87, 7.21], [8.02, 5.14, 7.2], [2.93, 0.0, 7.87], [5.08, 0.0, 7.87], [4.0, 5.03, 8.12], [4.0, 2.99, 8.12], [1.95, 6.0, 8.64], [6.06, 2.01, 8.64], [6.06, 6.01, 8.64], [1.95, 2.02, 8.64], [8.02, 6.93, 9.47], [8.02, 1.09, 9.48], [1.13, 4.01, 9.51], [6.88, 4.01, 9.51], [2.89, 6.84, 10.59], [5.13, 1.18, 10.59], [5.13, 6.84, 10.59], [2.88, 1.18, 10.58], [6.85, 4.01, 11.74], [1.17, 4.01, 11.74], [0.0, 1.12, 11.8], [0.0, 6.91, 11.8], [6.01, 2.0, 12.61], [2.0, 6.01, 12.61], [2.0, 2.0, 12.61], [6.01, 6.01, 12.61], [4.01, 2.89, 13.44], [4.01, 5.12, 13.44], [5.18, 0.0, 13.5], [2.84, 0.0, 13.5], [6.9, 2.84, 14.61], [1.12, 5.18, 14.61], [1.12, 2.84, 14.61], [6.9, 5.18, 14.61], [2.84, 0.0, 15.73], [5.18, 0.0, 15.73], [4.01, 5.12, 15.78], [4.01, 2.89, 15.78], [2.0, 6.01, 16.62], [6.01, 2.0, 16.62], [6.01, 6.01, 16.62], [2.0, 2.0, 16.62], [0.0, 6.9, 17.45], [0.0, 1.12, 17.45], [1.17, 4.01, 17.51], [6.85, 4.01, 17.51], [2.89, 6.85, 18.62], [5.12, 1.17, 18.62], [5.12, 6.85, 18.62], [2.89, 1.17, 18.62], [6.85, 4.01, 19.74], [1.17, 4.01, 19.74], [0.0, 1.12, 19.79], [0.0, 6.9, 19.79], [6.01, 2.0, 20.63], [2.0, 6.01, 20.63], [2.0, 2.0, 20.63], [6.01, 6.01, 20.63], [4.01, 2.89, 21.46], [4.01, 5.12, 21.46], [5.18, 0.0, 21.52], [2.84, 0.0, 21.52], [6.9, 2.84, 22.63], [1.12, 5.18, 22.63], [1.12, 2.84, 22.63], [6.9, 5.18, 22.63], [2.84, 0.0, 23.75], [5.18, 0.0, 23.75], [4.01, 5.12, 23.8], [4.01, 2.89, 23.8], [2.0, 6.01, 24.64], [6.01, 2.0, 24.64], [6.01, 6.01, 24.64], [2.0, 2.0, 24.64], [8.02, 6.9, 25.43], [0.0, 1.11, 25.42], [1.18, 4.01, 25.49], [6.85, 4.01, 25.49], [2.88, 6.83, 26.68], [5.13, 1.17, 26.66], [5.13, 6.83, 26.68], [2.89, 1.17, 26.66], [6.87, 4.01, 27.7], [1.15, 4.01, 27.7], [0.0, 1.08, 27.72], [8.02, 6.92, 27.75], [6.09, 2.01, 28.58], [1.94, 6.0, 28.63], [1.93, 2.01, 28.58], [6.07, 6.0, 28.62], [4.01, 2.98, 29.2], [4.01, 5.04, 29.17], [5.1, 0.01, 29.43], [2.92, 0.01, 29.43], [8.02, 5.07, 30.09], [8.01, 2.79, 29.96], [7.94, 4.96, 50.27], [0.07, 6.76, 50.39], [2.13, 4.81, 50.4], [1.99, 2.89, 48.48], [0.04, 4.84, 48.39], [7.94, 4.96, 46.39], [0.04, 6.81, 46.41], [2.08, 4.84, 46.41], [1.98, 2.9, 44.43], [0.03, 4.84, 44.43], [7.94, 4.95, 42.43], [0.05, 6.81, 42.43], [2.08, 4.85, 42.43], [1.98, 2.9, 40.43], [0.03, 4.84, 40.43], [7.94, 4.95, 38.43], [0.05, 6.81, 38.43], [2.08, 4.85, 38.43], [2.02, 2.85, 36.43], [0.03, 4.83, 36.43], [7.99, 4.9, 34.61], [0.04, 6.76, 34.38], [2.0, 4.84, 34.33], [2.09, 2.8, 32.35], [0.0, 5.24, 31.68], [7.94, 0.95, 50.27], [0.07, 2.75, 50.39], [2.13, 0.8, 50.4], [1.99, 6.9, 48.48], [0.04, 0.83, 48.39], [7.94, 0.95, 46.39], [0.04, 2.8, 46.41], [2.08, 0.84, 46.41], [1.98, 6.9, 44.43], [0.03, 0.83, 44.43], [7.94, 0.94, 42.43], [0.05, 2.8, 42.43], [2.08, 0.84, 42.43], [1.98, 6.9, 40.43], [0.03, 0.83, 40.43], [7.94, 0.94, 38.43], [0.05, 2.8, 38.43], [2.08, 0.84, 38.43], [2.02, 6.93, 36.43], [0.04, 0.84, 36.48], [7.98, 0.93, 34.33], [0.05, 2.89, 34.28], [2.05, 0.86, 34.44], [2.04, 6.91, 32.4], [0.05, 0.76, 32.55], [3.93, 4.96, 50.27], [4.08, 6.76, 50.39], [6.14, 4.81, 50.4], [6.0, 2.89, 48.48], [4.05, 4.84, 48.39], [3.93, 4.96, 46.39], [4.04, 6.81, 46.41], [6.09, 4.84, 46.41], [5.99, 2.9, 44.43], [4.04, 4.84, 44.43], [3.93, 4.95, 42.43], [4.06, 6.81, 42.43], [6.09, 4.85, 42.43], [5.99, 2.9, 40.43], [4.04, 4.84, 40.43], [3.93, 4.95, 38.43], [4.06, 6.81, 38.43], [6.09, 4.85, 38.43], [5.96, 2.85, 36.43], [4.05, 4.85, 36.47], [3.93, 4.89, 34.35], [4.03, 6.84, 34.43], [6.14, 4.83, 34.33], [5.93, 2.83, 32.39], [4.05, 4.83, 32.55], [3.93, 0.95, 50.27], [4.08, 2.75, 50.39], [6.14, 0.8, 50.4], [6.0, 6.9, 48.48], [4.05, 0.83, 48.39], [3.93, 0.95, 46.39], [4.04, 2.8, 46.41], [6.09, 0.84, 46.41], [5.99, 6.9, 44.43], [4.04, 0.83, 44.43], [3.93, 0.94, 42.43], [4.06, 2.8, 42.43], [6.09, 0.84, 42.43], [5.99, 6.9, 40.43], [4.04, 0.83, 40.43], [3.93, 0.94, 38.43], [4.06, 2.8, 38.43], [6.09, 0.84, 38.43], [5.97, 6.93, 36.42], [4.05, 0.83, 36.49], [3.96, 0.9, 34.39], [4.03, 2.85, 34.47], [6.08, 0.86, 34.43], [5.96, 6.9, 32.42], [4.04, 0.9, 32.57]], "relaxed_positions_A": [[8.01, 2.87, 7.21], [8.02, 5.14, 7.2], [2.93, 0.0, 7.87], [5.08, 0.0, 7.87], [4.0, 5.03, 8.12], [4.0, 2.99, 8.12], [1.95, 6.0, 8.64], [6.06, 2.01, 8.64], [6.06, 6.01, 8.64], [1.95, 2.02, 8.64], [8.02, 6.93, 9.47], [8.02, 1.09, 9.48], [1.13, 4.01, 9.51], [6.88, 4.01, 9.51], [2.89, 6.84, 10.59], [5.13, 1.18, 10.59], [5.13, 6.84, 10.59], [2.88, 1.18, 10.58], [6.85, 4.01, 11.74], [1.17, 4.01, 11.74], [0.0, 1.12, 11.8], [0.0, 6.91, 11.8], [6.01, 2.0, 12.61], [2.0, 6.01, 12.61], [2.0, 2.0, 12.61], [6.01, 6.01, 12.61], [4.01, 2.89, 13.44], [4.01, 5.12, 13.44], [5.18, 0.0, 13.5], [2.84, 0.0, 13.5], [6.9, 2.84, 14.61], [1.12, 5.18, 14.61], [1.12, 2.84, 14.61], [6.9, 5.18, 14.61], [2.84, 0.0, 15.73], [5.18, 0.0, 15.73], [4.01, 5.12, 15.78], [4.01, 2.89, 15.78], [2.0, 6.01, 16.62], [6.01, 2.0, 16.62], [6.01, 6.01, 16.62], [2.0, 2.0, 16.62], [0.0, 6.9, 17.45], [0.0, 1.12, 17.45], [1.17, 4.01, 17.51], [6.85, 4.01, 17.51], [2.89, 6.85, 18.62], [5.12, 1.17, 18.62], [5.12, 6.85, 18.62], [2.89, 1.17, 18.62], [6.85, 4.01, 19.74], [1.17, 4.01, 19.74], [0.0, 1.12, 19.79], [0.0, 6.9, 19.79], [6.01, 2.0, 20.63], [2.0, 6.01, 20.63], [2.0, 2.0, 20.63], [6.01, 6.01, 20.63], [4.01, 2.89, 21.46], [4.01, 5.12, 21.46], [5.18, 0.0, 21.52], [2.84, 0.0, 21.52], [6.9, 2.84, 22.63], [1.12, 5.18, 22.63], [1.12, 2.84, 22.63], [6.9, 5.18, 22.63], [2.84, 0.0, 23.75], [5.18, 0.0, 23.75], [4.01, 5.12, 23.8], [4.01, 2.89, 23.8], [2.0, 6.01, 24.64], [6.01, 2.0, 24.64], [6.01, 6.01, 24.64], [2.0, 2.0, 24.64], [8.02, 6.9, 25.45], [0.0, 1.11, 25.44], [1.17, 4.01, 25.51], [6.85, 4.01, 25.51], [2.89, 6.84, 26.67], [5.13, 1.17, 26.66], [5.13, 6.84, 26.67], [2.89, 1.17, 26.66], [6.87, 4.01, 27.74], [1.15, 4.01, 27.74], [-0.0, 1.1, 27.75], [8.02, 6.92, 27.77], [6.08, 2.01, 28.62], [1.94, 6.0, 28.66], [1.93, 2.01, 28.62], [6.09, 6.0, 28.66], [4.01, 2.99, 29.23], [4.01, 5.03, 29.21], [5.08, 0.01, 29.43], [2.94, 0.01, 29.43], [8.02, 5.13, 30.13], [8.02, 2.81, 30.06], [7.94, 5.07, 50.39], [0.06, 6.88, 50.51], [2.13, 4.93, 50.51], [1.98, 3.01, 48.59], [0.04, 4.96, 48.51], [7.94, 5.07, 46.5], [0.03, 6.92, 46.52], [2.08, 4.96, 46.52], [1.98, 3.01, 44.54], [0.03, 4.96, 44.54], [7.94, 5.07, 42.54], [0.05, 6.93, 42.54], [2.08, 4.96, 42.54], [1.98, 3.01, 40.54], [0.03, 4.96, 40.54], [7.94, 5.07, 38.55], [0.05, 6.93, 38.55], [2.08, 4.96, 38.55], [2.02, 2.96, 36.55], [0.03, 4.95, 36.54], [8.0, 5.02, 34.73], [0.04, 6.88, 34.48], [1.98, 4.96, 34.44], [2.09, 2.94, 32.49], [0.01, 5.36, 31.7], [7.94, 1.06, 50.39], [0.06, 2.87, 50.51], [2.13, 0.92, 50.51], [1.98, 7.02, 48.59], [0.04, 0.95, 48.51], [7.94, 1.06, 46.5], [0.03, 2.91, 46.52], [2.08, 0.95, 46.52], [1.98, 7.02, 44.54], [0.03, 0.95, 44.54], [7.94, 1.06, 42.54], [0.05, 2.92, 42.54], [2.08, 0.95, 42.54], [1.98, 7.02, 40.54], [0.03, 0.95, 40.54], [7.94, 1.06, 38.55], [0.05, 2.92, 38.55], [2.08, 0.95, 38.55], [2.02, 7.05, 36.55], [0.03, 0.96, 36.57], [7.99, 1.05, 34.45], [0.04, 3.01, 34.39], [2.04, 0.98, 34.55], [2.04, 7.04, 32.53], [0.04, 0.86, 32.66], [3.93, 5.07, 50.39], [4.07, 6.88, 50.51], [6.14, 4.93, 50.51], [5.99, 3.01, 48.59], [4.05, 4.96, 48.51], [3.93, 5.07, 46.5], [4.04, 6.92, 46.52], [6.09, 4.96, 46.52], [5.99, 3.01, 44.54], [4.04, 4.96, 44.54], [3.93, 5.07, 42.54], [4.06, 6.93, 42.54], [6.09, 4.96, 42.54], [5.99, 3.01, 40.54], [4.04, 4.96, 40.54], [3.93, 5.07, 38.55], [4.06, 6.93, 38.55], [6.09, 4.96, 38.55], [5.97, 2.97, 36.55], [4.04, 4.97, 36.57], [3.95, 5.02, 34.48], [4.02, 6.96, 34.54], [6.13, 4.95, 34.44], [5.92, 2.96, 32.51], [4.04, 4.96, 32.66], [3.93, 1.06, 50.39], [4.07, 2.87, 50.51], [6.14, 0.92, 50.51], [5.99, 7.02, 48.59], [4.05, 0.95, 48.51], [3.93, 1.06, 46.5], [4.04, 2.91, 46.52], [6.09, 0.95, 46.52], [5.99, 7.02, 44.54], [4.04, 0.95, 44.54], [3.93, 1.06, 42.54], [4.06, 2.92, 42.54], [6.09, 0.95, 42.54], [5.99, 7.02, 40.54], [4.04, 0.95, 40.54], [3.93, 1.06, 38.55], [4.06, 2.92, 38.55], [6.09, 0.95, 38.55], [5.97, 7.05, 36.54], [4.04, 0.95, 36.59], [3.97, 1.02, 34.51], [4.02, 2.96, 34.57], [6.06, 0.98, 34.54], [5.98, 7.04, 32.55], [4.03, 1.01, 32.67]], "largest_force_eV_per_A": 0.022}, "notes_on_the_results": {"warnings": ["Alone, the slab of IrP₃ has states deep in its gap, as a face that isn't fully reconstructed does. Its bare levels, the dipole and the work may therefore be far from a real surface's, and so may the line-up where the crystals hardly bond.", "The joined cell has rearranged, moving an atom of P in IrP₃ by 1.3 Å, and another search could end elsewhere.", "The crystals have begun to react or mix, and the values include that. These atoms have lost at least half of their shortest bonds to their own crystal, and are bonded to the other: 1 O of BaTiO₃ (from Ti to P).", "Alone, the slab of IrP₃ has rearranged, moving an atom of P by 1.3 Å, much as in the joined cell. Its bare levels are that slab's, and the work is measured against it."]}, "run_times": ["structure search with the learned potential PET-MAD and D3 (196 atoms): 792 s on 16 vCPUs (AMD EPYC).", "r²SCAN+rVV10 potentials and edges of a bulk crystal in our DFT code, 2 runs (5 to 16 atoms): 5 to 7 s each on 16 vCPUs (AMD EPYC, Intel Xeon).", "HSE06 band edges of a bulk crystal in our DFT code, 2 runs (5 to 16 atoms): 12 to 14 s each on 16 vCPUs (AMD EPYC, Intel Xeon).", "r²SCAN+rVV10 relaxation of a slab in our DFT code, 5 runs (96 to 196 atoms): 67 to 1,443 s each on 16 vCPUs (AMD EPYC, Intel Xeon).", "r²SCAN+rVV10 single point of a slab in our DFT code, 2 runs (196 atoms): 181 to 216 s each on 60 vCPUs (AMD EPYC).", "r²SCAN+rVV10 single point of a slab in our DFT code, 3 runs (96 to 100 atoms): 71 to 192 s each on 16 vCPUs (AMD EPYC, Intel Xeon)."]}